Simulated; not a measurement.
{"formula": "ZnSnTeO6", "space_group": "P-31c", "property": "effective masses", "method": {"name": "r²SCAN without spin–orbit coupling or phonons, as the bare bands' conductivity masses, averaged over each edge's carriers at 300 K", "program": "The DFT code and BoltzTraP2 26.3.1", "known_error": "We have no test on bands as narrow as its holes', whose masses depend strongly on the functional, and whose real carriers often hop as small polarons, while in our tests the electrons' masses of 12 semiconductors were 8% off HSE06's."}, "notes": ["A carrier's mass is the harmonic mean over directions.", "The distance to the next band is the least at one k-point, among the states within 0.1 eV of the edge.", "Coordinates of k are in the reciprocal axes of the conventional cell.", "The remaining notes are on the crystal's structure and ground state.", "The gap of an oxide of Zn, Cd, In or tetravalent Sn in r²SCAN is often half the real one."], "caution": "Some of these results are doubtful; see the notes after them.", "values": {"electron_mass_mₑ": 0.27, "electron_masses_by_direction_mₑ": {"in the ab plane": 0.26, "along c": 0.29}, "electron_density_of_states_mass_mₑ": 0.26, "effective_density_of_conduction_states_at_300_K_per_cm3": 3.3e+18, "conduction_bottom_at": "Γ", "distance_to_the_next_conduction_band_eV": 1.99, "hole_mass_mₑ": 4.5, "hole_masses_by_direction_mₑ": {"in the ab plane": 11, "along c": 2.0}, "hole_density_of_states_mass_mₑ": 13, "effective_density_of_valence_states_at_300_K_per_cm3": 1.2e+21, "valence_top_at": "near k = (0.63, −0.26, 0.35)", "distance_to_the_next_valence_band_eV": 0.0}, "structure": {"cell": {"a": 5.208, "c": 8.935}, "sites": [["Zn", "2b", 0, 0, 0], ["Sn", "2c", "1/3", "2/3", 0.25], ["Te", "2d", "2/3", "1/3", 0.25], ["O", "12i", 0.019, 0.3602, 0.631]], "relaxed_in": "r²SCAN", "starting_structure": "a guess, made by putting other elements into a known structure and scaling its cell"}, "ground_state": {"method": "r²SCAN", "program": "dft", "energy_above_hull_meV_per_atom": 72, "magnetic_order": "none"}, "notes_on_the_results": {"notes": ["HSE06 puts the valence top near k = (0.58, −0.17, 0.33), so the holes' masses may differ from these.", "The remaining notes are on the crystal's structure and ground state.", "The crystal lies 72 meV per atom above another structure of this formula, one built by analogy with a form of MnSnTeO₆, in space group P321."]}, "run_times": {"this_property": ["r²SCAN single point with band energies, 3 runs (18 atoms, 48 k-points): from 6 s (bands at 1 k-point) to 17 s (bands at 40 k-points) on 4 vCPUs (AMD EPYC), summing to 32 s.", "r²SCAN single point with band energies, 4 runs (18 atoms, 48 k-points): from 12 s to 19 s (both of those: bands at 320 k-points) on 16 vCPUs (AMD EPYC), summing to 62 s.", "BoltzTraP2, band interpolation and Boltzmann transport (18 atoms, 7 bands, 523 irreducible k-points): 31 s on 4 vCPUs (AMD EPYC).", "Together these used 21 vCPU-minutes."]}}